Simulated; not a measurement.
{"property": "binding of a point defect to a dislocation", "host": "Zr", "host_structure": "hcp", "dislocation": "prismatic ⟨a⟩ edge dislocation", "burgers_vector": "1/3⟨11-20⟩, 3.18 Å long", "line": "[0001]", "glide_plane": "{1-100}", "defect": "Fe in place of Zr", "series": ["Substitutes for Zr, and its vacancy, at the prismatic ⟨a⟩ edge dislocation in Zr, by defect", "Fe in place of Zr at the dislocations of Zr, by dislocation", "Substitutional Fe at the prismatic ⟨a⟩ edge dislocation in hcp elements, by host"], "definition": "The defect's energy in the perfect crystal less that at its best place found at the core, each over the same cell without it, so that a positive value means attraction. The defect is defined by the atoms added and removed, and may take any shape.", "cell": "A periodic cell of 648 atoms, 10.2 Å long along the line, has two straight dislocations of opposite sign. Each lies 25 Å from the nearest other, and the cell was strained to cancel its mean normal stresses across the line, which leaves shear stresses of up to 0.1 GPa. Like dislocations repeat every 43 Å on a glide plane, which makes a split or spread core narrower than a lone one. One dislocation takes the defect.", "method": "Plane-wave PAW DFT in our DFT code, at 0 K, with no vibrations or spin–orbit coupling. Every run has a cutoff of 330 eV (the middle of its fade, and below the program's default for many elements) and Gaussian smearing of 0.25 eV. PBEsol relaxed the structures, at its own lattice. The values in r²SCAN and RPBE are single points on those, scaled to each one's own volume. Each supercell's energy follows our DFT code's search for lower electronic states, magnetic ones included. The reference is a perfect supercell of 256 atoms with the same length along the line. Forces are under 0.02 eV/Å, with the atoms over 13 Å across the line from the defect held, on a 1×1×2 k-mesh that is shifted by a quarter step. Half-shifted meshes of 1×2×5 and 3×3×6 in the two cells, run from the same moments with no new search, change PBEsol's binding by +0.01 eV, which is added to each method's value. They also decide between places within 0.08 eV.", "search": "At the core the learned potential PET-OMat made 47 relaxations, from unlike sites and from random leaps. DFT relaxed 5 structures: the lowest of those and some sites picked for their strain or bonding. The perfect crystal was searched likewise, with 1 in DFT.", "known_errors": "This kind of calculation narrowly missed its check against measurements. r²SCAN gave 9 of 13 bindings within a factor of 1.5 (median error 18%), while H in Al, N in Fe, O in Ta and Ag in Al were 36 to 70% too weak. Differences between like cases had 13 of 16 signs right, but a median error of 53%, where 50% was allowed. That covers only the hosts Al, Fe, Ni, Cu, Ag, Ta and W. In a test with embedded-atom potentials, this cell bound a vacancy 27% more strongly in Mg and 57% more strongly in Zr than a cell over twice as wide. In 5 DFT repeats, a line at least half as long again changed the binding by 0.015 eV (3%) on average. In 11 random cases, a search twice as wide and from another seed changed none by over 0.03 eV (3%). On nine bindings in Al, Cu, Mo and W, eight of them in smaller cells, r²SCAN in VASP differed by 0.012 eV (2%) on average, and by at most 0.035 eV (9%). On 27 in Al, Nb and Ta it differed by 0.029 eV (4%) on average, and most for Fe, whose moments differed too: by 0.12 eV (14%) in Ta, and by 0.23 eV in Nb, where our DFT code found no binding. In 58 tests of r²SCAN, PBEsol and RPBE on small cells, these settings gave forces within 0.5% of those at 600 eV with the default cores.", "binding_energy_eV": {"PBEsol": 1.24, "r²SCAN": 0.82, "RPBE": 1.09}, "agreement": "All find attraction. They span 0.42 eV, or 40% of their mean size.", "by_place": {"about": "PBEsol's binding at each unlike place that it relaxed, on the relaxations' mesh, plus the finer meshes' change of the best place's binding. So the other rows can be 0.1 eV off.", "columns": ["x from the core's middle (Å)", "y", "the clean site's volume (% over the crystal's)", "nearest atoms", "binding (eV)"], "rows": [[-1.8, -1.4, -4.0, "6 Zr at 2.51–2.80 Å", 1.24], [1.0, -1.4, -4.2, "5 Zr at 2.43–2.71 Å", 1.24], [1.1, 2.9, 9.0, "3 Zr at 2.23–2.43 Å", 0.58], [19.2, 3.0, 0.0, "12 Zr at 3.01–3.20 Å", 0.03, "between the dislocations"]]}, "structures_in_PBEsol": {"about": "Of the main states. Atoms are given in Å from the guest, with z along the line, and at the core y normal to {1-100}. The crystal's nearest neighbours are 3.17 Å apart. A Löwdin charge depends on its basis, and suits only a comparison of the two places.", "clean_core": {"atoms_unlike_the_crystal's_by_common_neighbour_analysis_in_5.12_ang_of_line": {"other": 16}}, "at_the_core": {"ang_from_the_core's_middle": 2.3, "side": "the extra half-plane's (compressed)", "clean_site's_Voronoi_volume_percent_over_the_crystal's": -4.0, "nearest_atoms": "6 Zr at 2.51–2.80 Å", "ang_off_its_site": 0.35, "host_atoms_that_moved_over_0.3_bonds": 0, "Lowdin_charge_e": 0.27, "moment_added_to_the_cell_muB": 0.0, "atoms": ["Fe 0.00 0.00 0.00", "Zr 2.48 -0.11 -0.41", "Zr -2.53 0.00 -0.22", "Zr -0.33 2.60 -0.30", "Zr -0.27 -1.57 2.12", "Zr 1.19 1.16 2.10", "Zr -0.20 -1.41 -2.41", "Zr 1.32 -2.93 -0.29", "Zr -1.67 1.20 2.53", "Zr -1.75 -2.93 -0.26", "Zr 1.29 1.22 -2.94", "Zr -1.69 1.23 -3.00", "Zr 2.77 -1.68 2.21", "Zr 2.99 2.93 -0.27", "Zr -3.22 -1.75 2.29", "Zr 2.76 -1.71 -2.92", "Zr -3.15 -1.71 -2.80"]}, "in_the_perfect_crystal": {"nearest_atoms": "12 Zr at 3.06–3.10 Å", "ang_off_its_site": 0.01, "host_atoms_that_moved_over_0.3_bonds": 0, "Lowdin_charge_e": 0.55, "moment_added_to_the_cell_muB": 3.2, "guest's_Hirshfeld_moment_muB": 2.64, "atoms": ["Fe 0.00 0.00 0.00", "Zr 0.00 1.76 2.50", "Zr 0.01 1.76 -2.50", "Zr -1.53 -0.89 -2.50", "Zr -1.53 -0.89 2.50", "Zr 1.53 -0.89 2.50", "Zr 1.53 -0.89 -2.50", "Zr -1.57 2.66 0.00", "Zr -3.08 0.03 0.00", "Zr 1.58 2.66 0.00", "Zr -1.51 -2.70 0.00", "Zr 3.10 0.03 0.00", "Zr 1.52 -2.70 0.00", "Zr -3.19 1.84 2.58", "Zr -3.19 1.84 -2.58", "Zr 3.20 1.84 2.58", "Zr 3.20 1.84 -2.58", "Zr 0.01 -3.70 2.58", "Zr 0.00 -3.70 -2.58"]}}, "run_times": ["PBEsol relaxation of the host alone in the dipole's cell, with a search for lower electronic states, in our DFT code (648 atoms): 279 s on one H100.", "a search of a defect's sites and shapes, with the learned potential PET-OMat, 2 runs (256 to 648 atoms): 61 to 95 s each on 16 vCPUs (Intel Xeon).", "PBEsol relaxation of the defect in the dipole's cell, with a search for lower electronic states, in our DFT code, 5 runs (648 atoms): 204 to 314 s each on one H100.", "PBEsol single point of the host alone in the dipole's cell, on a finer mesh, in our DFT code (648 atoms): 34 s on one H100.", "PBEsol single point of the defect in the dipole's cell, on a finer mesh, in our DFT code, 2 runs (648 atoms): 42 to 44 s each on one H100.", "r²SCAN single point of the defect in the dipole's cell, with a search for lower electronic states, in our DFT code (648 atoms): 250 s on one H100.", "r²SCAN single point of the host alone in the dipole's cell, with a search for lower electronic states, in our DFT code (648 atoms): 447 s on one H100.", "RPBE single point of the defect in the dipole's cell, with a search for lower electronic states, in our DFT code (648 atoms): 221 s on one H100.", "RPBE single point of the host alone in the dipole's cell, with a search for lower electronic states, in our DFT code (648 atoms): 210 s on one H100.", "PBEsol relaxation of the host alone in the perfect supercell, with a search for lower electronic states, in our DFT code (256 atoms): 39 s on one H100.", "PBEsol relaxation of the defect in the perfect supercell, with a search for lower electronic states, in our DFT code (256 atoms): 46 s on one H100.", "PBEsol single point of the host alone in the perfect supercell, on a finer mesh, in our DFT code (256 atoms): 26 s on one H100.", "PBEsol single point of the defect in the perfect supercell, on a finer mesh, in our DFT code (256 atoms): 54 s on one H100.", "r²SCAN single point of the defect in the perfect supercell, with a search for lower electronic states, in our DFT code (256 atoms): 44 s on one H100.", "r²SCAN single point of the host alone in the perfect supercell, with a search for lower electronic states, in our DFT code (256 atoms): 64 s on one H100.", "RPBE single point of the defect in the perfect supercell, with a search for lower electronic states, in our DFT code (256 atoms): 32 s on one H100.", "RPBE single point of the host alone in the perfect supercell, with a search for lower electronic states, in our DFT code (256 atoms): 40 s on one H100."]}